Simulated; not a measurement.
{"formula": "Gd3AgO6", "space_group": "P-1", "property": "magnetic ordering temperature, exchange couplings and magnons", "method": {"name": "r²SCAN fit to collinear orders' energies, with a classical Monte Carlo", "program": "The DFT code and UppASD 6.0.2", "known_error": "Our tests had too few crystals with such spins to give its error."}, "notes": ["These values belong to the calculated collinear order, which may well not be the real one, and another order would have others.", "The couplings are from the energies of collinear orders, with the relaxed crystal held. 27 runs were made, in cells of up to 20 atoms. The k-meshes have 32 to 72 points.", "The model leaves out anisotropy, which can hold a collinear order against a small gain.", "The Curie–Weiss temperature is much rougher than an ordering temperature, and can have the wrong sign where couplings compete.", "A coupling's neighbours are the number of such pairs that an atom of its first site has, on average.", "With the same couplings, quantum spins S would have mean-field and Curie–Weiss temperatures (S + 1)/S times as large as these classical ones.", "The model leaves out the spins' dipolar energy, which matters where they order at a few kelvin.", "An element's sites are numbered as they come in the structure.", "The remaining notes are on the crystal's structure and ground state.", "The gap in r²SCAN is typically 20 to 30% too narrow, by our tests.", "r²SCAN can choose the wrong magnetic order, or give one to a crystal that really has none."], "caution": "Some of these results are doubtful; see the notes after them.", "structure": {"cell": {"a": 3.647, "b": 5.594, "c": 7.064, "alpha": 90.5, "beta": 102.93, "gamma": 91.21}, "sites": [["Ag", "1a", 0, 0, 0], ["Gd", "1b", 0, 0, 0.5], ["Gd", "2i", 0.3876, 0.4698, 0.234], ["O", "2i", 0.1293, 0.7973, 0.7916], ["O", "2i", 0.1611, 0.3064, 0.8884], ["O", "2i", 0.4802, 0.7435, 0.4754]], "relaxed_in": "r²SCAN", "starting_structure": "a guess, made by putting other elements into another crystal's structure, and relaxing or resizing it with learned potentials"}, "values": {"neel_temperature_K": null, "mean_field_temperature_K": null, "curie_weiss_temperature_K": -20, "model_keeps_the_order": false, "magnon_bandwidth_meV": null, "mean_spins_with_what_they_induce_μB": {"Gd1": 7.0, "Gd2": 7.0}, "chief_couplings": [{"pair": "Gd2–Gd2", "distance_Å": 3.6, "neighbours": 1, "spins": "opposed", "J_meV": -0.69}, {"pair": "Gd2–Gd2", "distance_Å": 3.65, "neighbours": 2, "spins": "opposed", "J_meV": -0.42}, {"pair": "Gd2–Gd2", "distance_Å": 3.67, "neighbours": 1, "spins": "opposed", "J_meV": -0.89}, {"pair": "Gd2–Gd2", "distance_Å": 3.86, "neighbours": 1, "spins": "parallel", "J_meV": -0.61}, {"pair": "Gd2–Gd2", "distance_Å": 5.16, "neighbours": 1, "spins": "parallel", "J_meV": -0.03}, {"pair": "Gd2–Gd2", "distance_Å": 6.35, "neighbours": 1, "spins": "opposed", "J_meV": -0.11}, {"pair": "Gd2–Gd2", "distance_Å": 6.44, "neighbours": 1, "spins": "parallel", "J_meV": -0.03}, {"pair": "Gd1–Gd1", "distance_Å": 3.65, "neighbours": 2, "spins": "opposed", "J_meV": -1.09}, {"pair": "Gd1–Gd1", "distance_Å": 5.59, "neighbours": 2, "spins": "parallel", "J_meV": -0.04}, {"pair": "Gd1–Gd2", "distance_Å": 3.68, "neighbours": 2, "spins": "opposed", "J_meV": -0.72}, {"pair": "Gd1–Gd2", "distance_Å": 3.73, "neighbours": 2, "spins": "parallel", "J_meV": -0.57}, {"pair": "Gd1–Gd2", "distance_Å": 3.88, "neighbours": 2, "spins": "parallel", "J_meV": -0.21}, {"pair": "Gd1–Gd2", "distance_Å": 3.95, "neighbours": 2, "spins": "opposed", "J_meV": -0.25}, {"pair": "Gd1–Gd2", "distance_Å": 5.67, "neighbours": 2, "spins": "opposed", "J_meV": 0.03}, {"pair": "Gd1–Gd2", "distance_Å": 5.9, "neighbours": 2, "spins": "opposed", "J_meV": -0.01}]}, "ground_state": {"method": "r²SCAN", "program": "dft", "energy_above_hull_meV_per_atom": 0, "magnetic_order": "antiferromagnetic"}, "notes_on_the_results": {"notes": ["They are fitted to E = −Σ J e·e over pairs of unit vectors, so a positive J favours parallel spins. There are 16 couplings, out to 6.4 Å, which take in those of longer bonds. Of the couplings, 1 is too small to tell from none, and taken as none. The fit has no separate term for 6 bonds within that reach, the shortest at 5.20 Å, so their couplings are either missing or taken in by others. The model lacks a coupling between spins two steps apart along a row of neighbours, at 7.3 Å, which no order in a merely doubled cell can show. The fit misses the energies by 0.01 meV per spin, where those energies span 3.7 meV per spin.", "All of one atom's couplings add up to: Gd1 +2.41, Gd2 +2.01 meV. In such a sum each counts as positive where it favours this order. In the model, parallel spins lie 3.7 meV per spin above this order, with the structure held.", "Cooled in UppASD, the model ends in a spiral or canted state, 0.10 meV per spin below this order. That gain is 8.4% of the cooled state's energy. In that state the Gd1–Gd2 pairs at 3.73 Å that are parallel in this order have a mean cosine of +0.31, and the Gd2–Gd2 pairs at 3.86 Å that are parallel in this order have a mean cosine of −0.31.", "In a classical Monte Carlo (UppASD) the cooled state orders at 3.5 K, against 9.0 K in mean field. Since that state isn't the collinear order that was calculated, neither of its temperatures is given as a value."]}, "run_times": {"this_property": ["r²SCAN single point, 25 runs (20 atoms, spin-polarised): from 8 s to 34 s (both of those: 36 k-points) on 16 vCPUs, summing to 7.7 min.", "r²SCAN single point, 2 runs (10 atoms, 72 k-points, spin-polarised): 22 to 30 s each on 4 vCPUs (Intel Xeon).", "UppASD, classical Heisenberg Monte Carlo temperature scan with the model's ground state (6 spins and 44 couplings per cell, supercells of some thousands of spins): 79 s on 16 vCPUs (AMD EPYC).", "Together these used 2.5 vCPU-hours."]}}